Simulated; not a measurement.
{"material": "C2/m Ga₂O₃(100) on F-43m TiNiSn(100)", "family": "junctions of semiconductors and insulators", "design": {"substrate": "TiNiSn", "film": "Ga2O3", "fit": 1}, "method": "One abrupt interface between two stoichiometric slabs in vacuum, at 0 K, with the film strained to the substrate. Indices are on the axes of each space group's standard setting. Each crystal was relaxed beforehand in r²SCAN+rVV10 in VASP. The learned potential PET-MAD ranked its faces and endings, and with D3 chose the arrangement, and but for magnetic metals and some other magnets set the film's thinning and inner displacements and each slab's far face, which DFT holds as they are. r²SCAN+rVV10 in our DFT code (PAW, 480 eV, dipole correction) relaxed up to 6 Å on each side of the interface, and the same atoms of each slab alone, for up to three pairs of endings. The values are those of the pair with the highest work of separation less the cost of its two cuts, which is the potential's less what the bare slabs gain in DFT. Band edges are those of the unstrained bulk crystals in HSE06, plus any spin–orbit shift from r²SCAN in VASP, lined up by the atoms' potentials in each slab's middle, and followed to the interface along any field there.", "check_against_measurements": {"summary": "The valence offsets were compared with published measurements on 103 pairs, whatever face was measured, and the conduction offsets on 40, many of them derived from measured gaps. They were 0.91 and 0.93 eV off (root mean square). Half of the valence offsets were within 0.38 eV, but 19 missed by over 1 eV, and the worst by 3.9 eV. Sorted afterwards, those with a face that is said to be made neutral by a partly filled plane, or with a warning of a field, did no better than predicting no change, and those with a gap of over 6 eV were about 1.2 eV off. The work and the dipole are unchecked. About a fifth of the library was added after this comparison: most of its magnets, ordered alloys and semimetals, every crystal of over 24 atoms, and those with Pr, Nd or a noble gas.", "properties": {"valence offset": {"bar": "missed, with a mean error in a change of 0.92 eV, against a bar of 0.35 and 1.76 for predicting no change", "least_change_taken_as_resolved": "0.95 eV"}, "conduction offset": {"bar": "missed, with a mean error in a change of 0.70 eV, against a bar of 0.35 and 1.42 for predicting no change", "least_change_taken_as_resolved": "0.95 eV"}}}, "known_limit": "Our DFT code often warns that a k-mesh, which is shifted off Γ, lacks the crystal's symmetry. For 107 bulk crystals with that warning, the HSE06 gaps were within 0.1 eV of VASP's. Its effect on the slabs is untested.", "warnings": ["Nothing tests how far the two crystals would react in time, or whether this interface could be grown. Other faces, endings or oxygen contents can give very different values."], "caution": "Some of these results are doubtful; see the notes after them.", "substrate": {"formula": "TiNiSn", "space_group": "F-43m", "lattice_lengths_A": [5.893, 5.893, 5.893], "face": "(100)", "cells_in_the_ending": 2, "outer_planes_before_relaxing": "Ni, Ti₂Sn₂ at 1.5 Å, Ni₂ at 2.9 Å", "on_the_relaxed_bare_face": "each element's outermost atom lies at a depth of 0.0 Å for Ni, 1.1 Å for Sn and 1.3 Å for Ti", "hse06_gap_eV": 0.6, "r2scan_rvv10_gap_without_spin_orbit_coupling_eV": 0.54, "spin_orbit_coupling_included": true, "bare_ionisation_energy_eV": 4.63, "bare_electron_affinity_eV": 4.04}, "film": {"formula": "Ga2O3", "space_group": "C2/m", "lattice_lengths_A": [12.235, 3.04, 5.807], "face": "(100)", "cells_in_the_ending": 1, "outer_planes_before_relaxing": "GaO₂, Ga at 1.0 Å, O₂ at 2.1 Å", "on_the_relaxed_bare_face": "each element's outermost atom lies at a depth of 0.0 Å for O and 0.3 Å for Ga", "note": "The lattice lengths are the unstrained crystal's, and the bare levels the strained film's.", "hse06_gap_eV": 4.17, "r2scan_rvv10_gap_without_spin_orbit_coupling_eV": 2.97, "spin_orbit_coupling_included": true, "bare_ionisation_energy_eV": 8.21, "bare_electron_affinity_eV": 4.04}, "fit": "2 cells of Ga₂O₃(100) on 2 of TiNiSn(100), with [010] along [001], in 34.7 Å² and 128 atoms; the film is strained by +1.5% and −3.1% in the plane and +1.0% along its normal", "values": {"valence_offset_eV": -3.36, "conduction_offset_eV": 0.21, "work_of_separation_J_per_m2": 0.83, "shortest_distance_across_A": 1.95, "interface_dipole_eV": 0.21, "alignment": "straddling (type I), with the lower conduction edge in TiNiSn and the higher valence edge in TiNiSn"}, "standard_errors": {}, "definitions": {"valence_offset_eV": "The film's valence edge less the substrate's.", "conduction_offset_eV": "The film's conduction edge less the substrate's.", "work_of_separation_J_per_m2": "The energy to part the interface into two relaxed slabs, with the film still strained.", "shortest_distance_across_A": "The shortest distance between an atom of the substrate and one of the film.", "interface_dipole_eV": "How far joining raises the film's levels against the substrate's, from where a common vacuum level puts them."}, "search": ["the learned potential PET-MAD, with D3's dispersion, relaxed 32 placings, and has a work of separation of 0.97 J/m² for this one", "TiNiSn(100) is made neutral by a partly filled outer plane, and ends, before relaxing and in 2 cells of its face, in Ni, Ti₂Sn₂ at 1.5 Å, Ni₂ at 2.9 Å", "Ga₂O₃ ends, before relaxing and in one cell of its face, in GaO₂, Ga at 1.0 Å, O₂ at 2.1 Å"], "other_endings": [], "bonding": "shortest distance across 1.95 Å (O–Ni, the film's atom first); contacts within 1.17 times their covalent radii and 0.7 Å of both atoms' shortest: O–Ni 2.9 per nm² at 1.95 Å", "structure": {"cell_A": [[4.167, 4.167, 0.0], [-4.167, 4.167, 0.0], [0.0, 0.0, 60.48]], "symbols": "Ni Ti Sn Ti Sn Ni Ni Ti Sn Ti Sn Ni Ni Ti Sn Ti Sn Ni Ni Ti Sn Ti Sn Ni Ni Ti Sn Ti Sn Ni Ni Ti Sn Ti Sn Ni Ni Ti Sn Ti Sn Ni Ni Ti Sn Ti Sn Ni O O Ga Ga O O Ga Ga O O O O Ga Ga O O Ga Ga O O O O Ga Ga O O Ga Ga O O O O Ga Ga O O Ga Ga O O O O Ga Ga O O Ga Ga O O O O Ga Ga O O Ga Ga O O O O Ga Ga O O Ga Ga O O O O Ga Ga O O Ga Ga O O", "substrate_atoms": 48, "positions_from_the_learned_potential_A": [[0.0, 6.25, 6.65], [-1.96, 6.26, 8.0], [-0.0, 3.99, 7.74], [1.96, 6.25, 8.0], [-0.0, 0.18, 7.74], [-2.08, 4.17, 9.34], [2.08, 4.17, 9.34], [0.0, 0.0, 10.79], [2.08, 6.25, 10.84], [0.0, 4.16, 10.79], [-2.08, 6.25, 10.84], [0.0, 6.25, 12.28], [0.0, 2.08, 12.28], [-2.08, 6.25, 13.76], [0.0, 4.17, 13.76], [-2.08, 2.08, 13.76], [0.0, 0.0, 13.76], [-2.08, 4.17, 15.23], [2.08, 4.17, 15.23], [0.0, 0.0, 16.7], [-2.08, 2.08, 16.7], [0.0, 4.17, 16.7], [2.08, 2.08, 16.7], [0.0, 6.25, 18.18], [0.0, 2.08, 18.18], [2.08, 2.08, 19.65], [0.0, 4.17, 19.65], [-2.08, 2.08, 19.65], [0.0, 0.0, 19.65], [-2.08, 4.17, 21.12], [2.08, 4.17, 21.12], [0.0, 0.0, 22.6], [-2.08, 2.08, 22.6], [0.0, 4.17, 22.6], [2.08, 2.08, 22.6], [0.0, 6.25, 24.07], [0.0, 2.08, 24.07], [2.07, 2.08, 25.56], [-0.01, 4.17, 25.52], [-2.08, 2.08, 25.56], [4.16, 4.16, 25.52], [-2.09, 4.18, 27.02], [2.08, 4.16, 27.02], [-0.02, 0.18, 28.38], [1.87, 6.26, 28.56], [-0.01, 4.0, 28.36], [-1.88, 6.25, 28.63], [-0.02, 2.11, 29.8], [-1.67, 1.92, 53.83], [-4.03, 4.29, 53.8], [0.27, 2.06, 53.54], [-2.84, 3.1, 52.96], [-1.8, 4.14, 51.85], [0.25, 2.09, 51.64], [-0.76, 1.02, 50.58], [0.22, 6.29, 49.9], [-3.78, 4.04, 49.76], [-1.91, 2.17, 49.69], [-1.74, 4.07, 47.86], [2.25, 4.27, 47.77], [-1.75, 2.02, 47.69], [-2.86, 5.2, 46.89], [-3.88, 4.13, 45.81], [-1.86, 2.12, 45.75], [-0.78, 3.13, 44.67], [-3.98, 4.23, 43.87], [0.35, 1.98, 43.78], [-1.91, 4.27, 43.7], [-3.82, 4.07, 41.86], [-1.92, 2.19, 41.77], [-1.76, 4.11, 41.69], [-0.78, 1.04, 40.89], [0.29, 2.05, 39.81], [-1.86, 4.2, 39.75], [-2.87, 3.13, 38.67], [2.27, 4.23, 37.87], [-1.74, 1.98, 37.78], [-4.0, 4.27, 37.7], [0.35, 1.99, 35.85], [0.14, 6.38, 35.77], [-3.87, 4.13, 35.7], [-0.8, 3.14, 34.97], [-1.81, 2.08, 33.86], [-3.94, 4.2, 33.71], [-2.84, 5.19, 32.66], [-1.88, 2.11, 31.97], [-1.68, 4.05, 31.74], [0.15, 2.2, 31.72], [0.42, 4.01, 53.83], [-1.95, 6.37, 53.8], [2.36, 4.15, 53.54], [-0.76, 5.18, 52.96], [0.29, 6.22, 51.85], [2.34, 4.17, 51.64], [1.32, 3.1, 50.58], [-1.86, 4.21, 49.9], [-1.69, 6.12, 49.76], [0.17, 4.26, 49.69], [0.35, 6.15, 47.86], [0.17, 2.19, 47.77], [0.33, 4.11, 47.69], [-0.78, 7.29, 46.89], [-1.79, 6.22, 45.81], [0.23, 4.2, 45.75], [1.3, 5.21, 44.67], [-1.9, 6.31, 43.87], [2.43, 4.06, 43.78], [0.17, 6.35, 43.7], [-1.74, 6.16, 41.86], [0.17, 4.27, 41.77], [0.33, 6.19, 41.69], [1.3, 3.12, 40.89], [2.37, 4.14, 39.81], [0.22, 6.29, 39.75], [-0.79, 5.22, 38.67], [0.18, 2.15, 37.87], [0.35, 4.07, 37.78], [-1.92, 6.36, 37.7], [2.44, 4.08, 35.85], [-1.95, 4.3, 35.76], [-1.78, 6.21, 35.7], [1.29, 5.24, 34.96], [0.28, 4.15, 33.89], [-1.85, 6.29, 33.72], [-0.83, 7.34, 32.63], [0.24, 4.23, 32.03], [0.35, 6.16, 31.75], [2.17, 4.33, 31.71]], "relaxed_positions_A": [[0.0, 6.25, 6.65], [-1.96, 6.26, 8.0], [-0.0, 3.99, 7.74], [1.96, 6.25, 8.0], [-0.0, 0.18, 7.74], [-2.08, 4.17, 9.34], [2.08, 4.17, 9.34], [0.0, 0.0, 10.79], [2.08, 6.25, 10.84], [0.0, 4.16, 10.79], [-2.08, 6.25, 10.84], [0.0, 6.25, 12.28], [0.0, 2.08, 12.28], [-2.08, 6.25, 13.76], [0.0, 4.17, 13.76], [-2.08, 2.08, 13.76], [0.0, 0.0, 13.76], [-2.08, 4.17, 15.23], [2.08, 4.17, 15.23], [0.0, 0.0, 16.7], [-2.08, 2.08, 16.7], [0.0, 4.17, 16.7], [2.08, 2.08, 16.7], [0.0, 6.25, 18.18], [0.0, 2.08, 18.18], [2.08, 2.08, 19.65], [0.0, 4.17, 19.65], [-2.08, 2.08, 19.65], [0.0, 0.0, 19.65], [-2.08, 4.17, 21.12], [2.08, 4.17, 21.12], [0.0, 0.0, 22.6], [-2.08, 2.08, 22.6], [0.0, 4.17, 22.6], [2.08, 2.08, 22.6], [0.0, 6.25, 24.07], [0.0, 2.08, 24.07], [2.06, 2.08, 25.55], [-0.01, 4.17, 25.52], [-2.08, 2.08, 25.55], [4.16, 4.16, 25.52], [-2.1, 4.15, 26.99], [2.07, 4.15, 26.99], [-0.04, 0.13, 28.4], [1.88, 6.23, 28.56], [-0.03, 4.0, 28.39], [-1.95, 6.23, 28.57], [-0.06, 2.1, 29.85], [-1.64, 1.94, 53.85], [-4.01, 4.3, 53.83], [0.3, 2.08, 53.56], [-2.82, 3.12, 52.98], [-1.77, 4.15, 51.87], [0.28, 2.11, 51.66], [-0.74, 1.04, 50.6], [0.24, 6.31, 49.92], [-3.75, 4.05, 49.78], [-1.89, 2.19, 49.71], [-1.71, 4.08, 47.88], [2.28, 4.28, 47.79], [-1.73, 2.04, 47.71], [-2.84, 5.22, 46.91], [-3.85, 4.15, 45.83], [-1.83, 2.13, 45.77], [-0.76, 3.14, 44.69], [-3.96, 4.24, 43.89], [0.37, 2.0, 43.8], [-1.89, 4.28, 43.72], [-3.8, 4.09, 41.88], [-1.89, 2.21, 41.79], [-1.73, 4.13, 41.71], [-0.76, 1.06, 40.91], [0.31, 2.07, 39.83], [-1.84, 4.22, 39.77], [-2.85, 3.15, 38.69], [2.29, 4.25, 37.89], [-1.71, 2.0, 37.8], [-3.98, 4.29, 37.72], [0.37, 2.01, 35.89], [0.16, 6.4, 35.82], [-3.84, 4.14, 35.7], [-0.79, 3.15, 34.98], [-1.79, 2.1, 33.87], [-3.92, 4.23, 33.75], [-2.81, 5.22, 32.69], [-1.86, 2.13, 31.92], [-1.65, 4.07, 31.8], [0.19, 2.23, 31.78], [0.44, 4.02, 53.85], [-1.92, 6.39, 53.83], [2.38, 4.16, 53.56], [-0.74, 5.2, 52.98], [0.31, 6.24, 51.87], [2.36, 4.19, 51.66], [1.35, 3.12, 50.6], [-1.84, 4.22, 49.92], [-1.67, 6.13, 49.78], [0.19, 4.27, 49.71], [0.37, 6.17, 47.88], [0.19, 2.2, 47.79], [0.35, 4.12, 47.71], [-0.76, 7.3, 46.91], [-1.77, 6.23, 45.83], [0.25, 4.22, 45.77], [1.32, 5.23, 44.69], [-1.87, 6.33, 43.89], [2.46, 4.08, 43.8], [0.2, 6.37, 43.72], [-1.72, 6.17, 41.88], [0.19, 4.29, 41.79], [0.35, 6.21, 41.71], [1.32, 3.14, 40.91], [2.39, 4.15, 39.83], [0.25, 6.3, 39.77], [-0.77, 5.23, 38.69], [0.21, 2.16, 37.89], [0.37, 4.08, 37.8], [-1.89, 6.37, 37.72], [2.46, 4.1, 35.89], [-1.93, 4.31, 35.81], [-1.75, 6.23, 35.71], [1.32, 5.26, 34.97], [0.29, 4.17, 33.93], [-1.83, 6.31, 33.77], [-0.8, 7.36, 32.66], [0.27, 4.25, 32.06], [0.36, 6.18, 31.8], [2.19, 4.34, 31.76]], "largest_force_eV_per_A": 0.041}, "notes_on_the_results": {"warnings": ["Alone, the slab of TiNiSn has states deep in its gap, as a face that isn't fully reconstructed does. Its bare levels, the dipole and the work may therefore be far from a real surface's, and so may the line-up where the crystals hardly bond.", "The joined cell has next to no gap in r²SCAN, so the offsets depend on how the states there are filled."]}, "run_times": ["structure search with the learned potential PET-MAD and D3 (128 atoms): 343 s on 16 vCPUs (AMD EPYC).", "r²SCAN+rVV10 potentials and edges of a bulk crystal in our DFT code, 2 runs (3 to 10 atoms): 6 to 7 s each on 16 vCPUs (AMD EPYC).", "HSE06 band edges of a bulk crystal in our DFT code, 2 runs (3 to 10 atoms): 9 to 10 s each on 16 vCPUs (AMD EPYC, Intel Xeon).", "r²SCAN+rVV10 relaxation of a slab in our DFT code, 3 runs (48 to 128 atoms): 161 to 678 s each on 16 vCPUs (Intel Xeon).", "r²SCAN+rVV10 single point of a slab in our DFT code, 3 runs (48 to 128 atoms): 80 to 615 s each on 16 vCPUs (Intel Xeon)."]}